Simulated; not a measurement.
{"formula": "LaEuPd4P4", "space_group": "P4/mmm", "property": "Bader charges", "method": {"name": "r²SCAN, with Bader's analysis of the density", "program": "our DFT code", "known_error": "In our tests on over 100 crystals, our DFT code's and VASP's mean charges of an element differed by 0.01 e in the median, and by about 0.3 e at most, in perchlorates, where our DFT code's match a calculation with all the electrons."}, "notes": ["Sites are numbered by element in the order of the structure's list, and are given only where an element's atoms differ by 0.05 e or more.", "A Bader charge is not an oxidation state: in a salt it's usually smaller, and in an alloy it also counts how the atoms share the space.", "Our own script averages the atoms' charges, and gives any maximum of the density on a bond between two like atoms of a non-metal or metalloid to those atoms.", "Electrons between the atoms, as in an electride, count as an atom's unless the density has a maximum there.", "The remaining notes are on the crystal's structure and ground state.", "r²SCAN puts Eu's filled 4f levels too high, which narrows the gap of a compound of divalent Eu or closes it, and its volume can be 5% too small.", "r²SCAN can choose the wrong magnetic order in a metal."], "caution": "The crystal's structure or ground state is in some doubt; see the notes after the results.", "values": {"mean_charges_e": {"La": 1.61, "Eu": 1.43, "Pd": -0.24, "P": -0.52}, "charges_of_unlike_sites_e": {"P1": -0.49, "P2": -0.55}, "mean_basin_volumes_Å3": {"La": 20.0, "Eu": 17.7, "Pd": 17.0, "P": 17.0}}, "structure": {"cell": {"a": 4.195, "c": 9.877}, "sites": [["La", "1a", 0, 0, 0], ["Eu", "1d", 0.5, 0.5, 0.5], ["Pd", "4i", 0, 0.5, 0.2528], ["P", "2g", 0, 0, 0.3882], ["P", "2h", 0.5, 0.5, 0.1143]], "relaxed_in": "r²SCAN", "starting_structure": "a guess, made by putting other elements into another crystal's structure, and relaxing or resizing it with learned potentials"}, "ground_state": {"method": "r²SCAN", "program": "our DFT code", "energy_above_hull_meV_per_atom": 11, "magnetic_order": "antiferromagnetic", "kind_of_order_is_decided_in_this_method": false}, "notes_on_the_results": {"notes": ["The remaining notes are on the crystal's structure and ground state.", "The magnetic order is undecided, since the lowest states are too close to rank with confidence."]}, "run_times": {"this_property": ["Our DFT code, r²SCAN single point with Bader charges (20 atoms, 288 k-points, spin-polarised): 48 s on 16 vCPUs (Intel Xeon)."]}}